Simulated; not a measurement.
{"series": "Al clusters on 4H-SiC(0001), with one H on each top Si atom", "what_changes": "the number of atoms", "about": "These values are gathered from the members' own records, and the series may have further members that aren't given here. A pair of members is compared in the methods that have both. The methods disagree on it if two put it in opposite orders, each by more than any stated margin, and it's otherwise too close to tell if one is within that margin. Signs are counted likewise. A percentage is null where the mean size is within the margin. Agreement between methods doesn't show that they're right.", "quantities": [{"quantity": "heaped less flat, for the whole cluster (positive if flat is lower), in eV", "methods_and_checks": ["Slab DFT in our DFT code, on the lowest flat and heaped clusters that a search with learned potentials and DFT found. Each semilocal method relaxed those, and any hybrid's or VASP's values are single points. A positive binding is a gain. One that breaks or much stretches a bond of the slab counts as reacted, and is used only where no other was found, or where most clusters react. A cluster is heaped if an atom sits on top of others, or stands over 1.2 Å above one and clearly further from the slab, so an upright one counts. Any other is called flat, and can be tilted, puckered or even three-dimensional. Either may be a saddle. This method missed our own marks against measurements. In r²SCAN+rVV10, dimers' binding on metals had a median error of 47% (0.09 eV; always guessing the measured median gives 34%), too strong in 6 of 14, with the right sign in 10 of 11 changes over 0.1 eV. Lone atoms' binding, nearly all on metals, had a median error of 26% (0.53 eV; always guessing the measured median gives 15%), too strong in 21 of 26, with the right sign in 48 of 62 changes over 0.1 eV. Whether the flat cluster of six is the lower gave the observed wetting in 50 of 59 pairs, and wrongly said 'wets' in 9 and 'does not wet' in 0, while guessing that metals alone are wetted gets 50. No nitride, silica or passivated face was among these. The search can miss a form's lowest cluster, and the slab, its mesh or a sheet's cell can be too small. A search of twice the effort from another seed, on 25 random pairs whose surface mostly stays intact, ended over 0.1 eV lower for 8 of 129 structures and as much higher for 1 (by at most 1.2 eV, or 11% of that one's binding against free atoms). It found 6 forms that the first hadn't, and missed 3. With a denser mesh (and a metal one layer thicker) or a wider sheet, the binding per atom of 12 clusters of four against free atoms moved by at most 0.09 eV (2%). Heaped less flat moved by at most 0.11 eV (10% of its mean size), but for one case whose new search missed the lowest heap, by 2.0 eV."], "members": [{"member": "2 atoms", "note": "In PBEsol its lone adatom is another, from a wider search. Its own record lists doubts.", "r²SCAN+rVV10": 0.29, "PBEsol": 0.28, "HSE06+D3(BJ)": 0.48}, {"member": "3 atoms", "note": "Its flat form's atoms differ in height by 1.0 Å, so that form isn't a level layer. In PBEsol its lone adatom is another, from a wider search. Its own record lists doubts.", "r²SCAN+rVV10": -0.02, "rev-vdW-DF2": -0.03}, {"member": "4 atoms", "note": "In PBEsol its lone adatom is another, from a wider search. Its own record lists doubts.", "r²SCAN+rVV10": 0.12, "PBEsol": 0.41, "rev-vdW-DF2": 0.38, "HSE06+D3(BJ)": 0.64}, {"member": "5 atoms", "note": "A reacted structure lies 0.5 eV lower in r²SCAN+rVV10. In PBEsol its lone adatom is another, from a wider search. Its own record lists doubts.", "r²SCAN+rVV10": -0.02, "PBEsol": -0.26, "rev-vdW-DF2": -0.1}, {"member": "6 atoms", "note": "In PBEsol its lone adatom is another, from a wider search. Its own record lists doubts.", "r²SCAN+rVV10": -1.01, "PBEsol": -1.37, "rev-vdW-DF2": -0.8, "HSE06+D3(BJ)": -0.79}], "agreement": {"margin": 0.05, "all methods": {"on_each_member's_sign": {"agree": 3, "disagree": 0, "too_close_to_tell": 2}, "on_each_pair's_order": {"agree": 7, "disagree": 1, "too_close_to_tell": 1}}, "PBEsol against r²SCAN+rVV10": {"on_each_member's_sign": {"agree": 3, "disagree": 0, "too_close_to_tell": 1}, "on_each_pair's_order": {"agree": 5, "disagree": 1}, "mean_difference": -0.08, "mean_absolute_difference_as_percent_of_the_mean_size": 62.5, "mean_absolute_difference_in_changes_between_members_as_percent_of_their_mean_size": 54.0}, "rev-vdW-DF2 against r²SCAN+rVV10": {"on_each_member's_sign": {"agree": 2, "disagree": 0, "too_close_to_tell": 2}, "on_each_pair's_order": {"agree": 5, "disagree": 0, "too_close_to_tell": 1}, "mean_difference": 0.095, "mean_absolute_difference_as_percent_of_the_mean_size": 47.9, "mean_absolute_difference_in_changes_between_members_as_percent_of_their_mean_size": 36.6}, "HSE06+D3(BJ) against r²SCAN+rVV10": {"on_each_member's_sign": {"agree": 3, "disagree": 0}, "on_each_pair's_order": {"agree": 2, "disagree": 1}, "mean_difference": 0.31, "mean_absolute_difference_as_percent_of_the_mean_size": 65.5, "mean_absolute_difference_in_changes_between_members_as_percent_of_their_mean_size": 25.4}}}, {"quantity": "binding of the last atom, against a lone adatom, in eV", "methods_and_checks": ["Slab DFT in our DFT code, on the lowest flat and heaped clusters that a search with learned potentials and DFT found. Each semilocal method relaxed those, and any hybrid's or VASP's values are single points. A positive binding is a gain. One that breaks or much stretches a bond of the slab counts as reacted, and is used only where no other was found, or where most clusters react. A cluster is heaped if an atom sits on top of others, or stands over 1.2 Å above one and clearly further from the slab, so an upright one counts. Any other is called flat, and can be tilted, puckered or even three-dimensional. Either may be a saddle. This method missed our own marks against measurements. In r²SCAN+rVV10, dimers' binding on metals had a median error of 47% (0.09 eV; always guessing the measured median gives 34%), too strong in 6 of 14, with the right sign in 10 of 11 changes over 0.1 eV. Lone atoms' binding, nearly all on metals, had a median error of 26% (0.53 eV; always guessing the measured median gives 15%), too strong in 21 of 26, with the right sign in 48 of 62 changes over 0.1 eV. Whether the flat cluster of six is the lower gave the observed wetting in 50 of 59 pairs, and wrongly said 'wets' in 9 and 'does not wet' in 0, while guessing that metals alone are wetted gets 50. No nitride, silica or passivated face was among these. The search can miss a form's lowest cluster, and the slab, its mesh or a sheet's cell can be too small. A search of twice the effort from another seed, on 25 random pairs whose surface mostly stays intact, ended over 0.1 eV lower for 8 of 129 structures and as much higher for 1 (by at most 1.2 eV, or 11% of that one's binding against free atoms). It found 6 forms that the first hadn't, and missed 3. With a denser mesh (and a metal one layer thicker) or a wider sheet, the binding per atom of 12 clusters of four against free atoms moved by at most 0.09 eV (2%). Heaped less flat moved by at most 0.11 eV (10% of its mean size), but for one case whose new search missed the lowest heap, by 2.0 eV."], "members": [{"member": "2 atoms", "note": "In PBEsol its lone adatom is another, from a wider search. Its own record lists doubts.", "r²SCAN+rVV10": 1.58, "PBEsol": 1.1, "rev-vdW-DF2": 1.29, "HSE06+D3(BJ)": 1.41}, {"member": "3 atoms", "note": "Its flat form's atoms differ in height by 1.0 Å, so that form isn't a level layer. In PBEsol its lone adatom is another, from a wider search. Its own record lists doubts.", "r²SCAN+rVV10": 1.98, "PBEsol": 1.74, "rev-vdW-DF2": 1.63}, {"member": "4 atoms", "note": "In PBEsol its lone adatom is another, from a wider search. Its own record lists doubts.", "r²SCAN+rVV10": 2.25, "PBEsol": 2.35, "rev-vdW-DF2": 2.21}, {"member": "5 atoms", "note": "A reacted structure lies 0.5 eV lower in r²SCAN+rVV10. In PBEsol its lone adatom is another, from a wider search. Its own record lists doubts.", "r²SCAN+rVV10": 2.44, "PBEsol": 1.98, "rev-vdW-DF2": 1.97}, {"member": "6 atoms", "note": "In PBEsol its lone adatom is another, from a wider search. Its own record lists doubts.", "r²SCAN+rVV10": 2.95, "PBEsol": 2.92, "rev-vdW-DF2": 2.57}], "agreement": {"margin": 0.05, "all methods": {"on_each_member's_sign": {"agree": 5, "disagree": 0}, "on_each_pair's_order": {"agree": 9, "disagree": 1}}, "PBEsol against r²SCAN+rVV10": {"on_each_member's_sign": {"agree": 5, "disagree": 0}, "on_each_pair's_order": {"agree": 9, "disagree": 1}, "mean_difference": -0.222, "mean_absolute_difference_as_percent_of_the_mean_size": 11.7, "mean_absolute_difference_in_changes_between_members_as_percent_of_their_mean_size": 49.7}, "rev-vdW-DF2 against r²SCAN+rVV10": {"on_each_member's_sign": {"agree": 5, "disagree": 0}, "on_each_pair's_order": {"agree": 9, "disagree": 1}, "mean_difference": -0.306, "mean_absolute_difference_as_percent_of_the_mean_size": 13.7, "mean_absolute_difference_in_changes_between_members_as_percent_of_their_mean_size": 29.7}}}, {"quantity": "energy per atom over the bulk metal, in eV", "methods_and_checks": ["Slab DFT in our DFT code, on the lowest flat and heaped clusters that a search with learned potentials and DFT found. Each semilocal method relaxed those, and any hybrid's or VASP's values are single points. A positive binding is a gain. One that breaks or much stretches a bond of the slab counts as reacted, and is used only where no other was found, or where most clusters react. A cluster is heaped if an atom sits on top of others, or stands over 1.2 Å above one and clearly further from the slab, so an upright one counts. Any other is called flat, and can be tilted, puckered or even three-dimensional. Either may be a saddle. This method missed our own marks against measurements. In r²SCAN+rVV10, dimers' binding on metals had a median error of 47% (0.09 eV; always guessing the measured median gives 34%), too strong in 6 of 14, with the right sign in 10 of 11 changes over 0.1 eV. Lone atoms' binding, nearly all on metals, had a median error of 26% (0.53 eV; always guessing the measured median gives 15%), too strong in 21 of 26, with the right sign in 48 of 62 changes over 0.1 eV. Whether the flat cluster of six is the lower gave the observed wetting in 50 of 59 pairs, and wrongly said 'wets' in 9 and 'does not wet' in 0, while guessing that metals alone are wetted gets 50. No nitride, silica or passivated face was among these. The search can miss a form's lowest cluster, and the slab, its mesh or a sheet's cell can be too small. A search of twice the effort from another seed, on 25 random pairs whose surface mostly stays intact, ended over 0.1 eV lower for 8 of 129 structures and as much higher for 1 (by at most 1.2 eV, or 11% of that one's binding against free atoms). It found 6 forms that the first hadn't, and missed 3. With a denser mesh (and a metal one layer thicker) or a wider sheet, the binding per atom of 12 clusters of four against free atoms moved by at most 0.09 eV (2%). Heaped less flat moved by at most 0.11 eV (10% of its mean size), but for one case whose new search missed the lowest heap, by 2.0 eV."], "members": [{"member": "2 atoms", "note": "In PBEsol its lone adatom is another, from a wider search. Its own record lists doubts.", "r²SCAN+rVV10": 2.65, "PBEsol": 2.64, "rev-vdW-DF2": 2.3}, {"member": "3 atoms", "note": "Its flat form's atoms differ in height by 1.0 Å, so that form isn't a level layer. In PBEsol its lone adatom is another, from a wider search. Its own record lists doubts.", "r²SCAN+rVV10": 2.25, "PBEsol": 2.24, "rev-vdW-DF2": 1.97}, {"member": "4 atoms", "note": "In PBEsol its lone adatom is another, from a wider search. Its own record lists doubts.", "r²SCAN+rVV10": 1.98, "PBEsol": 1.89, "rev-vdW-DF2": 1.66}, {"member": "5 atoms", "note": "A reacted structure lies 0.5 eV lower in r²SCAN+rVV10. In PBEsol its lone adatom is another, from a wider search. Its own record lists doubts.", "r²SCAN+rVV10": 1.79, "PBEsol": 1.75, "rev-vdW-DF2": 1.53}, {"member": "6 atoms", "note": "In PBEsol its lone adatom is another, from a wider search. Its own record lists doubts.", "r²SCAN+rVV10": 1.57, "PBEsol": 1.51, "rev-vdW-DF2": 1.34}], "agreement": {"margin": 0.04, "all methods": {"on_each_member's_sign": {"agree": 5, "disagree": 0}, "on_each_pair's_order": {"agree": 10, "disagree": 0}}, "PBEsol against r²SCAN+rVV10": {"on_each_member's_sign": {"agree": 5, "disagree": 0}, "on_each_pair's_order": {"agree": 10, "disagree": 0}, "mean_difference": -0.042, "mean_absolute_difference_as_percent_of_the_mean_size": 2.1, "mean_absolute_difference_in_changes_between_members_as_percent_of_their_mean_size": 8.0}, "rev-vdW-DF2 against r²SCAN+rVV10": {"on_each_member's_sign": {"agree": 5, "disagree": 0}, "on_each_pair's_order": {"agree": 10, "disagree": 0}, "mean_difference": -0.288, "mean_absolute_difference_as_percent_of_the_mean_size": 14.1, "mean_absolute_difference_in_changes_between_members_as_percent_of_their_mean_size": 11.5}}}]}